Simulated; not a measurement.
{"formula": "RbTiSe2S", "space_group": "P-1", "property": "effective masses", "method": {"name": "r²SCAN+rVV10 without spin–orbit coupling or phonons, as the bare bands' conductivity masses, averaged over each edge's carriers at 300 K", "program": "The DFT code and BoltzTraP2 26.3.1"}, "notes": ["A carrier's mass is the harmonic mean over directions.", "The distance to the next band is the least at one k-point, among the states within 0.1 eV of the edge.", "Coordinates of k are in the reciprocal axes of the conventional cell."], "caution": "Some of these results are doubtful; see the notes after them.", "values": {"electron_mass_mₑ": 1.8, "electron_masses_by_direction_mₑ": {"at 10° from a": 0.86, "at 11° from the normal to the ab plane": 2.2, "at 8° from the normal to the ac plane": 14}, "electron_density_of_states_mass_mₑ": 4.1, "effective_density_of_conduction_states_at_300_K_per_cm3": 2.1e+20, "conduction_bottom_at": "near k = (−0.55, 0.31, 0.47)", "distance_to_the_next_conduction_band_eV": 0.16, "hole_mass_mₑ": 0.9, "hole_masses_by_direction_mₑ": {"at 19° from the normal to the ab plane": 0.45, "at 13° from b": 1.0, "at 22° from [11−1]": 7.6}, "hole_density_of_states_mass_mₑ": 1.4, "effective_density_of_valence_states_at_300_K_per_cm3": 4e+19, "valence_top_at": "zone-boundary point k = (0.5, −0.5, 0)", "distance_to_the_next_valence_band_eV": 0.61}, "structure": {"cell": {"a": 6.408, "b": 6.434, "c": 7.959, "alpha": 92.83, "beta": 113.67, "gamma": 110.42}, "sites": [["Rb", "2i", 0.2395, 0.1641, 0.3915], ["Ti", "2i", 0.2178, 0.5121, 0.9357], ["Se", "2i", 0.1992, 0.6195, 0.6293], ["Se", "2i", 0.3354, 0.1966, 0.9702], ["S", "2i", 0.2168, 0.6653, 0.2057]], "relaxed_in": "r²SCAN+rVV10", "starting_structure": "a guess, made by putting other elements into another crystal's structure, and relaxing or resizing it with learned potentials"}, "ground_state": {"method": "r²SCAN+rVV10", "program": "dft", "energy_above_hull_meV_per_atom": 14, "magnetic_order": "none"}, "notes_on_the_results": {"notes": ["The gap of these bands, 0.74 eV, is well under HSE06's with spin–orbit coupling, 1.34, so their edges may be other states than the real ones, or have other shapes.", "The remaining notes are on the crystal's structure and ground state.", "The crystal's relaxation moved far from the starting structure.", "At its size, the gap in r²SCAN+rVV10 is typically 20 to 40% too narrow, by our tests, and can be under half the real one."], "on_the_method": {"known_error": "These bands' gap is far from HSE06's, which our tests don't cover, and a light band's mass can then be off by a factor of two or more."}}, "run_times": {"this_property": ["r²SCAN+rVV10 single point with band energies, 6 runs (10 atoms, 100 k-points): from 7 s (bands at 106 k-points) to 26 s (bands at 261 k-points) on 16 vCPUs, summing to 1.7 min.", "BoltzTraP2, band interpolation and Boltzmann transport (10 atoms, 3 bands, 616 irreducible k-points): 5 s on 4 vCPUs (AMD EPYC).", "Together these used 28 vCPU-minutes."]}}